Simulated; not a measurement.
{"material": "P6₃/mmc Ti(10-10) on F-43m CdTe(110)", "family": "metals on semiconductors and insulators", "design": {"substrate": "CdTe", "film": "Ti", "fit": 1}, "method": "One abrupt interface between two stoichiometric slabs in vacuum, at 0 K, with the film strained to the substrate. Indices are on the axes of each space group's standard setting. Each crystal was relaxed beforehand in r²SCAN+rVV10 in VASP. The learned potential PET-MAD ranked its faces and endings, and with D3 chose the arrangement, and but for magnetic metals and some other magnets set the film's thinning and inner displacements and each slab's far face, which DFT holds as they are. r²SCAN+rVV10 in our DFT code (PAW, 480 eV, dipole correction) relaxed up to 6 Å on each side of the interface, and the same atoms of each slab alone, for up to three pairs of endings. The values are those of the pair with the highest work of separation less the cost of its two cuts, which is the potential's less what the bare slabs gain in DFT. Band edges are those of the unstrained bulk crystals in HSE06, plus any spin–orbit shift from r²SCAN in VASP, lined up by the atoms' potentials in each slab's middle, and followed to the interface along any field there.", "check_against_measurements": {"summary": "The barriers were compared with published measurements on 249 pairs, whatever face was measured and with a pair's two barriers related by its measured gap, and were 0.45 eV off for electrons and 0.53 for holes (root mean square), with the largest misses on wide gaps. Their differences between two substrates under one metal beat predicting none, though for electrons only narrowly without the gaps of over 5 eV, but those between two metals on one substrate didn't: they were 0.44 eV off against 0.38, though 70% of those measured at 0.2 eV or more had the right sign. The works were compared with those of 62 pairs, mostly from liquid drops on ceramics or glass and then raised by 28% (the median by which the solid metals' calculated surface energies exceed their liquids' measured surface tensions), and were 0.76 J/m² too high on average, most of all on nitrides, SiC and diamond, and their differences were worse than predicting none (1.04 against 0.54 J/m²). The dipole is unchecked. Where two metals' barriers were calculated to differ by 0.65 eV or more, the measured difference was typically a third of that, so a ranking of metals is the calculation's, and may not hold in real contacts. The 25 electron barriers that were calculated at 0.6 eV or less, with 1.5 eV or more for holes, were 0.5 eV too low on average. About a fifth of the library was added after this comparison: most of its magnets, ordered alloys and semimetals, every crystal of over 24 atoms, and those with Pr, Nd or a noble gas. Eleven electron barriers with those metals, seven of them Cr's, were then 0.77 eV off, or 0.43 without Cr on BN, which was 2.2 eV too low. Three more were stopped unfinished.", "properties": {"electron barrier": {"bar": "missed, with an error in a change of substrate of 0.63 eV, against a bar of 0.40 and 1.31 for predicting no change", "least_change_taken_as_resolved": "0.65 eV"}, "hole barrier": {"bar": "missed, with an error in a change of substrate of 0.80 eV, against a bar of 0.40 and 1.71 for predicting no change", "least_change_taken_as_resolved": "0.8 eV"}}, "failed": {"a barrier's change between two metals on one substrate": "an error of 0.44 eV, against a bar of 0.40 and 0.38 for predicting no change", "work of separation": "an error in a change of 1.04 J/m², against a bar of 0.45 and 0.54 for predicting no change"}}, "known_limit": "Against measurements of liquid metals on crystals with a gap, this method's works of separation did worse than predicting no change. They are those of ideal, clean faces, and can be many times the measured ones, above all on diamond, SiC and nitrides. Our DFT code often warns that a k-mesh, which is shifted off Γ, lacks the crystal's symmetry. For 107 bulk crystals with that warning, the HSE06 gaps were within 0.1 eV of VASP's. Its effect on the slabs is untested.", "warnings": ["Nothing tests how far the two crystals would react in time, or whether this interface could be grown. Other faces, endings or oxygen contents can give very different values."], "caution": "Some of these results are doubtful; see the notes after them.", "substrate": {"formula": "CdTe", "space_group": "F-43m", "lattice_lengths_A": [6.527, 6.527, 6.527], "face": "(110)", "cells_in_the_ending": 1, "outer_planes_before_relaxing": "CdTe, CdTe at 2.3 Å", "on_the_relaxed_bare_face": "each element's outermost atom lies at a depth of 0.0 Å for Te and 0.8 Å for Cd", "hse06_gap_eV": 1.29, "r2scan_rvv10_gap_without_spin_orbit_coupling_eV": 1.17, "spin_orbit_coupling_included": true, "bare_ionisation_energy_eV": 5.45, "bare_electron_affinity_eV": 4.16}, "film": {"formula": "Ti", "space_group": "P6_3/mmc", "lattice_lengths_A": [2.93, 2.93, 4.638], "face": "(10-10)", "cells_in_the_ending": 1, "outer_planes_before_relaxing": "Ti, Ti at 0.8 Å, Ti at 2.5 Å", "note": "The lattice lengths are the unstrained crystal's, and the bare levels the strained film's.", "bare_work_function_eV": 3.76}, "fit": "7 cells of Ti(10-10) on 3 of CdTe(110), with [0001] along [1-10], in 90.4 Å² and 130 atoms; the film is strained by −0.5% and −4.5% in the plane and +3.0% along its normal", "values": {"electron_barrier_eV": -0.13, "hole_barrier_eV": 1.42, "work_of_separation_J_per_m2": 1.98, "shortest_distance_across_A": 2.75, "interface_dipole_eV": -0.27}, "standard_errors": {"electron_barrier_eV": 0.2, "hole_barrier_eV": 0.2, "interface_dipole_eV": 0.2}, "definitions": {"electron_barrier_eV": "The substrate's conduction edge less the Fermi level.", "hole_barrier_eV": "The Fermi level less the substrate's valence edge.", "work_of_separation_J_per_m2": "The energy to part the interface into two relaxed slabs, with the film still strained.", "shortest_distance_across_A": "The shortest distance between an atom of the substrate and one of the film.", "interface_dipole_eV": "How far joining raises the film's levels against the substrate's, from where a common vacuum level puts them.", "standard_errors": "Rough allowances for tied endings, a field in a slab, charge in r²SCAN's bands or a semimetal's gap on the k-mesh. They aren't statistical, and leave out the method's own error."}, "search": ["the learned potential PET-MAD, with D3's dispersion, relaxed 32 placings, and has a work of separation of 2.13 J/m² for this one", "CdTe ends, before relaxing and in one cell of its face, in CdTe, CdTe at 2.3 Å", "Ti ends, before relaxing and in one cell of its face, in Ti, Ti at 0.8 Å, Ti at 2.5 Å"], "other_endings": [], "bonding": "shortest distance across 2.75 Å (Ti–Cd, the film's atom first); contacts within 1.17 times their covalent radii and 0.7 Å of both atoms' shortest: Ti–Cd 15.5 per nm² at 2.75–3.18 Å, Ti–Te 16.6 per nm² at 2.75–3.29 Å", "structure": {"cell_A": [[4.615, 0.0, 0.0], [0.0, 19.581, 0.0], [0.0, 0.0, 48.0]], "symbols": "Cd Te Cd Te Cd Te Cd Te Cd Te Cd Te Cd Te Cd Te Cd Te Cd Te Cd Te Cd Te Cd Te Cd Te Cd Te Cd Te Cd Te Cd Te Cd Te Cd Te Cd Te Cd Te Cd Te Cd Te Cd Te Cd Te Cd Te Cd Te Cd Te Cd Te Ti Ti Ti Ti Ti Ti Ti Ti Ti Ti Ti Ti Ti Ti Ti Ti Ti Ti Ti Ti Ti Ti Ti Ti Ti Ti Ti Ti Ti Ti Ti Ti Ti Ti Ti Ti Ti Ti Ti Ti Ti Ti Ti Ti Ti Ti Ti Ti Ti Ti Ti Ti Ti Ti Ti Ti Ti Ti Ti Ti Ti Ti Ti Ti Ti Ti Ti Ti Ti Ti", "substrate_atoms": 60, "positions_from_the_learned_potential_A": [[2.3, 3.73, 7.84], [4.61, 5.04, 7.04], [4.61, 19.51, 9.46], [2.3, 1.58, 9.59], [2.31, 3.26, 11.85], [0.0, 4.9, 11.85], [0.0, 6.53, 14.16], [2.31, 1.63, 14.16], [2.31, 3.26, 16.46], [0.0, 4.9, 16.46], [0.0, 0.0, 18.77], [2.31, 1.63, 18.77], [2.31, 3.26, 21.08], [0.0, 4.9, 21.08], [0.0, 0.0, 23.39], [2.31, 1.63, 23.39], [2.29, 3.34, 25.57], [4.6, 5.0, 25.79], [3.22, 18.15, 28.14], [2.76, 1.82, 28.13], [2.3, 10.26, 7.84], [4.61, 11.57, 7.04], [4.61, 6.46, 9.46], [2.3, 8.11, 9.59], [2.31, 9.79, 11.85], [0.0, 11.42, 11.85], [0.0, 13.05, 14.16], [2.31, 8.16, 14.16], [2.31, 9.79, 16.46], [0.0, 11.42, 16.46], [0.0, 6.53, 18.77], [2.31, 8.16, 18.77], [2.31, 9.79, 21.08], [0.0, 11.42, 21.08], [0.0, 6.53, 23.39], [2.31, 8.16, 23.39], [2.51, 9.86, 25.53], [0.18, 11.51, 25.76], [3.05, 5.34, 28.24], [2.78, 8.53, 28.15], [2.3, 16.79, 7.84], [4.61, 18.09, 7.04], [4.61, 12.99, 9.46], [2.3, 14.63, 9.59], [2.31, 16.32, 11.85], [0.0, 17.95, 11.85], [0.0, 19.58, 14.16], [2.31, 14.69, 14.16], [2.31, 16.32, 16.46], [0.0, 17.95, 16.46], [0.0, 13.05, 18.77], [2.31, 14.69, 18.77], [2.31, 16.32, 21.08], [0.0, 17.95, 21.08], [0.0, 13.05, 23.39], [2.31, 14.69, 23.39], [2.57, 16.45, 25.5], [0.26, 18.14, 25.78], [3.2, 11.96, 28.11], [3.11, 14.93, 27.98], [3.1, 3.8, 40.96], [0.8, 2.4, 39.94], [3.1, 2.41, 38.48], [0.79, 1.01, 37.4], [3.11, 3.81, 35.85], [0.8, 2.4, 34.83], [3.08, 2.36, 33.28], [0.86, 0.96, 32.12], [2.9, 3.65, 30.62], [0.51, 2.45, 29.62], [3.1, 6.6, 40.96], [0.8, 5.2, 39.94], [3.1, 5.21, 38.48], [0.79, 3.8, 37.4], [3.11, 6.61, 35.85], [0.8, 5.2, 34.83], [3.02, 5.2, 33.1], [0.67, 3.7, 32.25], [2.92, 6.76, 30.7], [0.67, 5.2, 30.09], [3.1, 9.4, 40.96], [0.8, 7.99, 39.94], [3.1, 8.0, 38.48], [0.79, 6.6, 37.4], [3.11, 9.4, 35.85], [0.8, 8.0, 34.83], [3.08, 8.05, 33.29], [0.69, 6.69, 32.28], [3.15, 9.57, 30.79], [0.54, 7.94, 29.64], [3.1, 12.2, 40.96], [0.8, 10.79, 39.94], [3.1, 10.8, 38.48], [0.79, 9.4, 37.4], [3.11, 12.2, 35.85], [0.8, 10.8, 34.83], [3.11, 10.83, 33.33], [0.85, 9.44, 32.1], [3.15, 12.27, 30.84], [0.92, 10.8, 29.53], [3.1, 14.99, 40.96], [0.8, 13.59, 39.94], [3.1, 13.6, 38.48], [0.79, 12.19, 37.4], [3.11, 15.0, 35.85], [0.8, 13.59, 34.83], [3.12, 13.61, 33.32], [0.83, 12.21, 32.07], [3.14, 15.01, 30.81], [0.89, 13.59, 29.42], [3.1, 17.79, 40.96], [0.8, 16.38, 39.94], [3.1, 16.4, 38.48], [0.79, 14.99, 37.4], [3.11, 17.8, 35.85], [0.8, 16.39, 34.83], [3.12, 16.37, 33.33], [0.83, 15.0, 32.0], [3.15, 17.72, 30.83], [0.89, 16.39, 29.42], [3.1, 1.01, 40.96], [0.8, 19.18, 39.94], [3.1, 19.19, 38.48], [0.79, 17.79, 37.4], [3.11, 1.01, 35.85], [0.8, 19.19, 34.83], [3.12, 19.15, 33.34], [0.83, 17.77, 32.07], [3.17, 0.84, 30.81], [0.95, 19.2, 29.54]], "relaxed_positions_A": [[2.3, 3.73, 7.84], [4.61, 5.04, 7.04], [4.61, 19.51, 9.46], [2.3, 1.58, 9.59], [2.31, 3.26, 11.85], [0.0, 4.9, 11.85], [0.0, 6.53, 14.16], [2.31, 1.63, 14.16], [2.31, 3.26, 16.46], [0.0, 4.9, 16.46], [0.0, 0.0, 18.77], [2.31, 1.63, 18.77], [2.31, 3.26, 21.08], [0.0, 4.9, 21.08], [0.0, 0.0, 23.39], [2.31, 1.63, 23.39], [2.31, 3.34, 25.61], [4.61, 5.0, 25.78], [3.23, 18.05, 28.19], [2.88, 1.8, 28.15], [2.3, 10.26, 7.84], [4.61, 11.57, 7.04], [4.61, 6.46, 9.46], [2.3, 8.11, 9.59], [2.31, 9.79, 11.85], [0.0, 11.42, 11.85], [0.0, 13.05, 14.16], [2.31, 8.16, 14.16], [2.31, 9.79, 16.46], [0.0, 11.42, 16.46], [0.0, 6.53, 18.77], [2.31, 8.16, 18.77], [2.31, 9.79, 21.08], [0.0, 11.42, 21.08], [0.0, 6.53, 23.39], [2.31, 8.16, 23.39], [2.48, 9.88, 25.56], [0.16, 11.49, 25.73], [3.11, 5.28, 28.3], [2.88, 8.51, 28.19], [2.3, 16.79, 7.84], [4.61, 18.09, 7.04], [4.61, 12.99, 9.46], [2.3, 14.63, 9.59], [2.31, 16.32, 11.85], [0.0, 17.95, 11.85], [0.0, 19.58, 14.16], [2.31, 14.69, 14.16], [2.31, 16.32, 16.46], [0.0, 17.95, 16.46], [0.0, 13.05, 18.77], [2.31, 14.69, 18.77], [2.31, 16.32, 21.08], [0.0, 17.95, 21.08], [0.0, 13.05, 23.39], [2.31, 14.69, 23.39], [2.51, 16.46, 25.56], [0.22, 18.13, 25.75], [3.23, 11.91, 28.16], [3.16, 14.87, 27.98], [3.13, 3.78, 41.04], [0.82, 2.37, 40.02], [3.13, 2.38, 38.56], [0.82, 0.98, 37.48], [3.13, 3.78, 35.93], [0.82, 2.38, 34.91], [3.12, 2.33, 33.37], [0.87, 0.95, 32.04], [3.0, 3.66, 30.69], [0.61, 2.55, 29.56], [3.13, 6.58, 41.04], [0.82, 5.17, 40.02], [3.13, 5.18, 38.56], [0.82, 3.78, 37.48], [3.13, 6.58, 35.93], [0.82, 5.18, 34.91], [3.09, 5.17, 33.22], [0.75, 3.69, 32.27], [3.02, 6.7, 30.77], [0.76, 5.17, 30.07], [3.13, 9.37, 41.04], [0.82, 7.97, 40.02], [3.13, 7.98, 38.56], [0.82, 6.57, 37.48], [3.13, 9.38, 35.93], [0.82, 7.97, 34.91], [3.12, 8.03, 33.38], [0.76, 6.66, 32.3], [3.21, 9.47, 30.88], [0.61, 7.8, 29.58], [3.13, 12.17, 41.04], [0.82, 10.76, 40.02], [3.13, 10.78, 38.56], [0.82, 9.37, 37.48], [3.13, 12.18, 35.93], [0.82, 10.77, 34.91], [3.14, 10.8, 33.41], [0.89, 9.4, 32.06], [3.16, 12.2, 30.92], [1.04, 10.7, 29.61], [3.13, 14.97, 41.04], [0.82, 13.56, 40.02], [3.13, 13.57, 38.56], [0.82, 12.17, 37.48], [3.13, 14.97, 35.93], [0.82, 13.57, 34.91], [3.15, 13.59, 33.38], [0.84, 12.18, 32.07], [3.19, 14.99, 30.85], [1.02, 13.5, 29.49], [3.13, 17.77, 41.04], [0.82, 16.36, 40.02], [3.13, 16.37, 38.56], [0.82, 14.97, 37.48], [3.13, 17.77, 35.93], [0.82, 16.36, 34.91], [3.15, 16.36, 33.39], [0.87, 14.97, 31.99], [3.16, 17.75, 30.93], [1.02, 16.42, 29.5], [3.13, 0.98, 41.04], [0.82, 19.16, 40.02], [3.13, 19.17, 38.56], [0.82, 17.76, 37.48], [3.13, 0.99, 35.93], [0.82, 19.16, 34.91], [3.14, 19.14, 33.41], [0.85, 17.76, 32.07], [3.19, 0.89, 30.89], [1.02, 19.22, 29.6]], "largest_force_eV_per_A": 0.06}, "notes_on_the_results": {"warnings": ["The Fermi level has reached r²SCAN's own conduction band, whose carriers hold it back, so the barriers are less sure. The edges are read just behind the relaxed atoms.", "A negative barrier's size isn't reliable, since the edges were corrected after the charge had settled, and the k-mesh misses the band's extremum. It means that there is little or no barrier, and that the other is about the gap.", "The joined cell has rearranged, moving an atom of Cd in CdTe by 2.1 Å, and another search could end elsewhere."]}, "run_times": ["structure search with the learned potential PET-MAD and D3 (130 atoms): 215 s on 16 vCPUs (AMD EPYC).", "r²SCAN+rVV10 potentials and edges of a bulk crystal in our DFT code (2 atoms): 4 s on 16 vCPUs (AMD EPYC).", "HSE06 band edges of a bulk crystal in our DFT code (2 atoms): 9 s on 16 vCPUs (AMD EPYC).", "r²SCAN+rVV10 relaxation of a slab in our DFT code, 3 runs (60 to 130 atoms): 52 to 1,303 s each on 16 vCPUs (AMD EPYC).", "r²SCAN+rVV10 single point of a slab in our DFT code (130 atoms): 277 s on 60 vCPUs (AMD EPYC).", "r²SCAN+rVV10 single point of a slab in our DFT code, 2 runs (60 to 70 atoms): 27 to 98 s each on 16 vCPUs (AMD EPYC)."]}